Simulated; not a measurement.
{"material": "P-6m2 MoP(10-11) on P-4m2 CdZnTe₂(100) [zincblende (110)]", "family": "metals on semiconductors and insulators", "design": {"substrate": "CdZnTe2", "film": "MoP", "fit": 1}, "method": "One abrupt interface between two stoichiometric slabs in vacuum, at 0 K, with the film strained to the substrate. Indices are on the axes of each space group's standard setting. Each crystal was relaxed beforehand in r²SCAN+rVV10 in VASP. The learned potential PET-MAD ranked its faces and endings, and with D3 chose the arrangement, and but for magnetic metals and some other magnets set the film's thinning and inner displacements and each slab's far face, which DFT holds as they are. r²SCAN+rVV10 in our DFT code (PAW, 480 eV, dipole correction) relaxed up to 6 Å on each side of the interface, and the same atoms of each slab alone, for up to three pairs of endings. The values are those of the pair with the highest work of separation less the cost of its two cuts, which is the potential's less what the bare slabs gain in DFT. Band edges are those of the unstrained bulk crystals in HSE06, plus any spin–orbit shift from r²SCAN in VASP, lined up by the atoms' potentials in each slab's middle, and followed to the interface along any field there.", "check_against_measurements": {"summary": "The barriers were compared with published measurements on 249 pairs, whatever face was measured and with a pair's two barriers related by its measured gap, and were 0.45 eV off for electrons and 0.53 for holes (root mean square), with the largest misses on wide gaps. Their differences between two substrates under one metal beat predicting none, though for electrons only narrowly without the gaps of over 5 eV, but those between two metals on one substrate didn't: they were 0.44 eV off against 0.38, though 70% of those measured at 0.2 eV or more had the right sign. The works were compared with those of 62 pairs, mostly from liquid drops on ceramics or glass and then raised by 28% (the median by which the solid metals' calculated surface energies exceed their liquids' measured surface tensions), and were 0.76 J/m² too high on average, most of all on nitrides, SiC and diamond, and their differences were worse than predicting none (1.04 against 0.54 J/m²). The dipole is unchecked. Where two metals' barriers were calculated to differ by 0.65 eV or more, the measured difference was typically a third of that, so a ranking of metals is the calculation's, and may not hold in real contacts. The 25 electron barriers that were calculated at 0.6 eV or less, with 1.5 eV or more for holes, were 0.5 eV too low on average. About a fifth of the library was added after this comparison: most of its magnets, ordered alloys and semimetals, every crystal of over 24 atoms, and those with Pr, Nd or a noble gas. Eleven electron barriers with those metals, seven of them Cr's, were then 0.77 eV off, or 0.43 without Cr on BN, which was 2.2 eV too low. Three more were stopped unfinished.", "properties": {"electron barrier": {"bar": "missed, with an error in a change of substrate of 0.63 eV, against a bar of 0.40 and 1.31 for predicting no change", "least_change_taken_as_resolved": "0.65 eV"}, "hole barrier": {"bar": "missed, with an error in a change of substrate of 0.80 eV, against a bar of 0.40 and 1.71 for predicting no change", "least_change_taken_as_resolved": "0.8 eV"}}, "failed": {"a barrier's change between two metals on one substrate": "an error of 0.44 eV, against a bar of 0.40 and 0.38 for predicting no change", "work of separation": "an error in a change of 1.04 J/m², against a bar of 0.45 and 0.54 for predicting no change"}}, "known_limit": "Against measurements of liquid metals on crystals with a gap, this method's works of separation did worse than predicting no change. They are those of ideal, clean faces, and can be many times the measured ones, above all on diamond, SiC and nitrides.", "warnings": ["Under this face, CdZnTe₂'s ordered cell has planes with unlike shares of Cd and Zn, where a random alloy's are alike. So its bare levels and the values belong to this ordering and ending, and needn't be the alloy's.", "CdZnTe₂ is a small ordered cell, which stands for a crystal whose mixed atoms are usually disordered. Its gap and band edges may differ from a random one's by a few tenths of an eV.", "Nothing tests how far the two crystals would react in time, or whether this interface could be grown. Other faces, endings or oxygen contents can give very different values."], "caution": "Some of these results are doubtful; see the notes after them.", "substrate": {"formula": "CdZnTe2", "space_group": "P-4m2", "lattice_lengths_A": [4.431, 4.431, 6.381], "face": "(100)", "cells_in_the_ending": 1, "outer_planes_before_relaxing": "ZnTe, CdTe at 2.2 Å", "on_the_relaxed_bare_face": "each element's outermost atom lies at a depth of 0.0 Å for Te, 0.8 Å for Zn and 2.3 Å for Cd", "hse06_gap_eV": 1.53, "r2scan_rvv10_gap_without_spin_orbit_coupling_eV": 1.36, "spin_orbit_coupling_included": true, "bare_ionisation_energy_eV": 5.42, "bare_electron_affinity_eV": 3.89}, "film": {"formula": "MoP", "space_group": "P-6m2", "lattice_lengths_A": [3.229, 3.229, 3.18], "face": "(10-11)", "cells_in_the_ending": 1, "outer_planes_before_relaxing": "Mo, P at 0.4 Å, Mo at 2.1 Å, P at 2.5 Å", "on_the_relaxed_bare_face": "each element's outermost atom lies at a depth of 0.0 Å for P and 0.1 Å for Mo", "note": "The lattice lengths are the unstrained crystal's, and the bare levels the strained film's.", "bare_work_function_eV": 4.56}, "fit": "4 cells of MoP(10-11) on 2 of CdZnTe₂(100), with [1-210] along [001], in 56.5 Å² and 88 atoms; the film is strained by +4.6% and −1.2% in the plane and −0.7% along its normal", "values": {"electron_barrier_eV": 1.29, "hole_barrier_eV": 0.24, "work_of_separation_J_per_m2": 1.57, "shortest_distance_across_A": 2.66, "interface_dipole_eV": -0.62}, "standard_errors": {"work_of_separation_J_per_m2": 0.09, "electron_barrier_eV": 0.38, "hole_barrier_eV": 0.38, "interface_dipole_eV": 0.44, "shortest_distance_across_A": 0.04}, "definitions": {"electron_barrier_eV": "The substrate's conduction edge less the Fermi level.", "hole_barrier_eV": "The Fermi level less the substrate's valence edge.", "work_of_separation_J_per_m2": "The energy to part the interface into two relaxed slabs, with the film still strained.", "shortest_distance_across_A": "The shortest distance between an atom of the substrate and one of the film.", "interface_dipole_eV": "How far joining raises the film's levels against the substrate's, from where a common vacuum level puts them.", "standard_errors": "Rough allowances for tied endings, a field in a slab, charge in r²SCAN's bands or a semimetal's gap on the k-mesh. They aren't statistical, and leave out the method's own error."}, "search": ["the learned potential PET-MAD, with D3's dispersion, relaxed 32 placings of 2 pairs of endings, and has a work of separation of 1.45 J/m² for this one", "CdZnTe₂ ends, before relaxing and in one cell of its face, in ZnTe, CdTe at 2.2 Å", "MoP ends, before relaxing and in one cell of its face, in Mo, P at 0.4 Å, Mo at 2.1 Å, P at 2.5 Å", "CdZnTe₂'s indices are on its ordered cell's axes, and its (100) is the (110) face of its parent zincblende"], "other_endings": ["in the same DFT with CdZnTe₂ ending in CdTe, ZnTe at 2.2 Å, which ranks 0.18 J/m² behind: electron barrier 0.52 eV, hole barrier 1.01 eV, dipole +0.25 eV and work of separation 1.39 J/m², with a bare ionisation energy of 5.32 eV for CdZnTe₂ and P–Cd nearest across (its joined cell's furthest atom, of Cd, moved 1.22 Å; less sure, for a rearranged joined cell)", "another pair of endings ties with the first, in this ranking or in the potential's alone, so its values could have come first"], "bonding": "shortest distance across 2.66 Å (P–Zn, the film's atom first); contacts within 1.17 times their covalent radii and 0.7 Å of both atoms' shortest: P–Zn 1.8 per nm² at 2.66 Å, Mo–Zn 5.3 per nm² at 2.71–2.78 Å, Mo–Te 7.1 per nm² at 2.72–2.84 Å, Mo–Cd 3.5 per nm² at 2.97 Å", "structure": {"cell_A": [[0.0, 6.381, 0.0], [-8.861, 0.0, 0.0], [0.0, 0.0, 46.08]], "symbols": "Cd Te Zn Te Cd Te Zn Te Cd Te Zn Te Cd Te Zn Te Cd Te Zn Te Cd Te Zn Te Cd Te Zn Te Cd Te Zn Te Cd Te Zn Te Cd Te Zn Te P Mo P Mo P Mo P Mo P Mo P Mo P Mo P Mo P Mo P Mo P Mo P Mo P Mo P Mo P Mo P Mo P Mo P Mo P Mo P Mo P Mo P Mo P Mo P Mo", "substrate_atoms": 40, "positions_from_the_learned_potential_A": [[-4.43, 5.92, 7.43], [-2.22, 4.46, 6.71], [-2.22, 3.23, 9.01], [-4.43, 1.75, 9.07], [-4.43, 0.0, 11.28], [-2.22, 4.65, 11.28], [-2.22, 3.19, 13.49], [-4.43, 1.73, 13.49], [-4.43, 0.0, 15.71], [-2.22, 4.65, 15.71], [-2.22, 3.19, 17.92], [-4.43, 1.73, 17.92], [-4.43, 0.0, 20.14], [-2.22, 4.65, 20.14], [-2.12, 3.15, 22.34], [-4.45, 1.89, 22.22], [-4.39, 6.21, 23.98], [-2.22, 4.59, 24.61], [-3.02, 4.14, 27.11], [-4.05, 1.08, 26.53], [-0.0, 5.92, 7.43], [-6.65, 4.46, 6.71], [-6.65, 3.23, 9.01], [-0.0, 1.75, 9.07], [0.0, 0.0, 11.28], [-6.65, 4.65, 11.28], [-6.65, 3.19, 13.49], [0.0, 1.73, 13.49], [0.0, 0.0, 15.71], [-6.65, 4.65, 15.71], [-6.65, 3.19, 17.92], [0.0, 1.73, 17.92], [0.0, 0.0, 20.14], [-6.65, 4.65, 20.14], [-6.79, 3.2, 22.34], [-0.01, 1.58, 22.48], [-0.06, 6.37, 24.94], [-6.62, 4.69, 24.5], [-6.09, 3.01, 26.51], [-8.66, 2.38, 26.51], [-5.84, 2.57, 39.37], [-8.42, 2.57, 38.88], [-7.75, 4.17, 37.25], [-5.82, 2.57, 36.91], [-5.2, 4.17, 35.19], [-7.74, 4.16, 34.84], [-7.11, 2.57, 33.09], [-5.22, 4.17, 32.78], [-0.15, 4.15, 31.04], [-7.1, 2.58, 30.68], [-6.49, 4.2, 28.81], [-4.58, 5.77, 28.69], [-1.41, 0.97, 39.37], [-3.99, 0.98, 38.88], [-3.32, 2.57, 37.25], [-1.39, 0.97, 36.91], [-0.77, 2.57, 35.19], [-3.3, 2.57, 34.84], [-2.68, 0.97, 33.09], [-0.79, 2.57, 32.77], [-4.59, 2.56, 31.06], [-2.7, 0.96, 30.68], [-2.05, 2.57, 28.93], [-0.16, 4.2, 28.73], [-5.84, 5.76, 39.37], [-8.42, 5.76, 38.88], [-7.75, 0.97, 37.25], [-5.82, 5.76, 36.91], [-5.2, 0.98, 35.19], [-7.74, 0.97, 34.84], [-7.12, 5.76, 33.1], [-5.22, 0.97, 32.78], [-0.14, 0.99, 31.06], [-7.14, 5.75, 30.68], [-6.52, 0.94, 28.88], [-4.58, 2.61, 28.72], [-1.41, 4.16, 39.37], [-3.99, 4.17, 38.88], [-3.32, 5.76, 37.25], [-1.39, 4.16, 36.91], [-0.77, 5.76, 35.19], [-3.3, 5.76, 34.84], [-2.69, 4.17, 33.1], [-0.79, 5.76, 32.78], [-4.6, 5.78, 31.03], [-2.72, 4.18, 30.69], [-2.04, 5.75, 28.79], [-0.16, 0.85, 28.76]], "relaxed_positions_A": [[-4.43, 5.92, 7.43], [-2.22, 4.46, 6.71], [-2.22, 3.23, 9.01], [-4.43, 1.75, 9.07], [-4.43, 0.0, 11.28], [-2.22, 4.65, 11.28], [-2.22, 3.19, 13.49], [-4.43, 1.73, 13.49], [-4.43, 0.0, 15.71], [-2.22, 4.65, 15.71], [-2.22, 3.19, 17.92], [-4.43, 1.73, 17.92], [-4.43, 0.0, 20.14], [-2.22, 4.65, 20.14], [-2.01, 3.06, 22.29], [-4.44, 1.93, 22.21], [-4.27, 6.13, 23.79], [-2.09, 4.63, 24.56], [-3.16, 4.11, 26.9], [-4.15, 1.0, 26.47], [-0.0, 5.92, 7.43], [-6.65, 4.46, 6.71], [-6.65, 3.23, 9.01], [-0.0, 1.75, 9.07], [0.0, 0.0, 11.28], [-6.65, 4.65, 11.28], [-6.65, 3.19, 13.49], [0.0, 1.73, 13.49], [0.0, 0.0, 15.71], [-6.65, 4.65, 15.71], [-6.65, 3.19, 17.92], [0.0, 1.73, 17.92], [0.0, 0.0, 20.14], [-6.65, 4.65, 20.14], [-6.9, 3.11, 22.28], [-0.0, 1.45, 22.57], [0.19, 5.72, 26.15], [-6.58, 4.72, 24.41], [-6.04, 3.01, 26.33], [-8.65, 2.4, 26.45], [-5.81, 2.55, 39.33], [-8.39, 2.56, 38.84], [-7.72, 4.15, 37.22], [-5.78, 2.55, 36.87], [-5.17, 4.15, 35.15], [-7.7, 4.15, 34.8], [-7.1, 2.55, 33.03], [-5.21, 4.15, 32.74], [-0.19, 4.15, 31.0], [-7.17, 2.57, 30.61], [-6.53, 4.18, 28.72], [-4.6, 5.74, 28.63], [-1.38, 0.96, 39.33], [-3.96, 0.96, 38.84], [-3.29, 2.56, 37.22], [-1.35, 0.96, 36.87], [-0.74, 2.56, 35.15], [-3.27, 2.55, 34.8], [-2.67, 0.96, 33.03], [-0.78, 2.56, 32.73], [-4.62, 2.55, 30.99], [-2.74, 0.94, 30.61], [-2.09, 2.57, 28.83], [-0.19, 4.16, 28.65], [-5.81, 5.74, 39.33], [-8.39, 5.75, 38.84], [-7.72, 0.96, 37.22], [-5.78, 5.75, 36.87], [-5.17, 0.96, 35.15], [-7.7, 0.96, 34.8], [-7.1, 5.75, 33.04], [-5.21, 0.96, 32.73], [-0.18, 0.97, 31.01], [-7.16, 5.73, 30.63], [-6.55, 0.94, 28.81], [-4.62, 2.63, 28.65], [-1.38, 4.15, 39.33], [-3.96, 4.15, 38.84], [-3.29, 5.75, 37.22], [-1.35, 4.15, 36.87], [-0.74, 5.75, 35.15], [-3.27, 5.75, 34.8], [-2.68, 4.15, 33.04], [-0.78, 5.75, 32.74], [-4.63, 5.75, 30.99], [-2.74, 4.16, 30.63], [-2.09, 5.71, 28.74], [-0.17, 0.87, 28.67]], "largest_force_eV_per_A": 0.034}, "notes_on_the_results": {"warnings": ["The joined cell has rearranged, moving an atom of Cd in CdZnTe₂ by 1.7 Å, and another search could end elsewhere."]}, "run_times": ["structure search with the learned potential PET-MAD and D3 (88 atoms): 137 s on 16 vCPUs (AMD EPYC).", "r²SCAN+rVV10 potentials and edges of a bulk crystal in our DFT code (4 atoms): 5 s on 16 vCPUs (AMD EPYC).", "HSE06 band edges of a bulk crystal in our DFT code (4 atoms): 8 s on 16 vCPUs (AMD EPYC).", "r²SCAN+rVV10 relaxation of a slab in our DFT code, 5 runs (40 to 88 atoms): 28 to 369 s each on 16 vCPUs (AMD EPYC).", "r²SCAN+rVV10 single point of a slab in our DFT code, 5 runs (40 to 88 atoms): 27 to 228 s each on 16 vCPUs (AMD EPYC, Intel Xeon)."]}